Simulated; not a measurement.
{"material": "P6₃/mmc Pt₂Si₃(0001) on F-43m GaSb(110)", "family": "metals on semiconductors and insulators", "design": {"substrate": "GaSb", "film": "Pt2Si3", "fit": 1}, "method": "One abrupt interface between two stoichiometric slabs in vacuum, at 0 K, with the film strained to the substrate. Indices are on the axes of each space group's standard setting. Each crystal was relaxed beforehand in r²SCAN+rVV10 in VASP. The learned potential PET-MAD ranked its faces and endings, and with D3 chose the arrangement, and but for magnetic metals and some other magnets set the film's thinning and inner displacements and each slab's far face, which DFT holds as they are. r²SCAN+rVV10 in our DFT code (PAW, 480 eV, dipole correction) relaxed up to 6 Å on each side of the interface, and the same atoms of each slab alone, for up to three pairs of endings. The values are those of the pair with the highest work of separation less the cost of its two cuts, which is the potential's less what the bare slabs gain in DFT. Band edges are those of the unstrained bulk crystals in HSE06, plus any spin–orbit shift from r²SCAN in VASP, lined up by the atoms' potentials in each slab's middle, and followed to the interface along any field there.", "check_against_measurements": {"summary": "The barriers were compared with published measurements on 249 pairs, whatever face was measured and with a pair's two barriers related by its measured gap, and were 0.45 eV off for electrons and 0.53 for holes (root mean square), with the largest misses on wide gaps. Their differences between two substrates under one metal beat predicting none, though for electrons only narrowly without the gaps of over 5 eV, but those between two metals on one substrate didn't: they were 0.44 eV off against 0.38, though 70% of those measured at 0.2 eV or more had the right sign. The works were compared with those of 62 pairs, mostly from liquid drops on ceramics or glass and then raised by 28% (the median by which the solid metals' calculated surface energies exceed their liquids' measured surface tensions), and were 0.76 J/m² too high on average, most of all on nitrides, SiC and diamond, and their differences were worse than predicting none (1.04 against 0.54 J/m²). The dipole is unchecked. Where two metals' barriers were calculated to differ by 0.65 eV or more, the measured difference was typically a third of that, so a ranking of metals is the calculation's, and may not hold in real contacts. The 25 electron barriers that were calculated at 0.6 eV or less, with 1.5 eV or more for holes, were 0.5 eV too low on average. About a fifth of the library was added after this comparison: most of its magnets, ordered alloys and semimetals, every crystal of over 24 atoms, and those with Pr, Nd or a noble gas. Eleven electron barriers with those metals, seven of them Cr's, were then 0.77 eV off, or 0.43 without Cr on BN, which was 2.2 eV too low. Three more were stopped unfinished.", "properties": {"electron barrier": {"bar": "missed, with an error in a change of substrate of 0.63 eV, against a bar of 0.40 and 1.31 for predicting no change", "least_change_taken_as_resolved": "0.65 eV"}, "hole barrier": {"bar": "missed, with an error in a change of substrate of 0.80 eV, against a bar of 0.40 and 1.71 for predicting no change", "least_change_taken_as_resolved": "0.8 eV"}}, "failed": {"a barrier's change between two metals on one substrate": "an error of 0.44 eV, against a bar of 0.40 and 0.38 for predicting no change", "work of separation": "an error in a change of 1.04 J/m², against a bar of 0.45 and 0.54 for predicting no change"}}, "known_limit": "Against measurements of liquid metals on crystals with a gap, this method's works of separation did worse than predicting no change. They are those of ideal, clean faces, and can be many times the measured ones, above all on diamond, SiC and nitrides. Our DFT code often warns that a k-mesh, which is shifted off Γ, lacks the crystal's symmetry. For 107 bulk crystals with that warning, the HSE06 gaps were within 0.1 eV of VASP's. Its effect on the slabs is untested.", "warnings": ["Nothing tests how far the two crystals would react in time, or whether this interface could be grown. Other faces, endings or oxygen contents can give very different values."], "caution": "Some of these results are doubtful; see the notes after them.", "substrate": {"formula": "GaSb", "space_group": "F-43m", "lattice_lengths_A": [6.11, 6.11, 6.11], "face": "(110)", "cells_in_the_ending": 1, "outer_planes_before_relaxing": "GaSb, GaSb at 2.2 Å", "on_the_relaxed_bare_face": "each element's outermost atom lies at a depth of 0.0 Å for Sb and 0.8 Å for Ga", "hse06_gap_eV": 0.61, "r2scan_rvv10_gap_without_spin_orbit_coupling_eV": 0.49, "spin_orbit_coupling_included": true, "bare_ionisation_energy_eV": 4.56, "bare_electron_affinity_eV": 3.94}, "film": {"formula": "Pt2Si3", "space_group": "P6_3/mmc", "lattice_lengths_A": [3.903, 3.903, 12.003], "face": "(0001)", "cells_in_the_ending": 1, "outer_planes_before_relaxing": "Pt, Si at 0.9 Å, Si at 2.4 Å", "on_the_relaxed_bare_face": "each element's outermost atom lies at a depth of 0.0 Å for Pt and 0.6 Å for Si", "note": "The lattice lengths are the unstrained crystal's, and the bare levels the strained film's.", "bare_work_function_eV": 4.32}, "fit": "10 cells of Pt₂Si₃(0001) on 5 of GaSb(110), with [14-50] along [1-11], in 132.0 Å² and 210 atoms; the film is strained by +4.8% and −4.5% in the plane and −0.1% along its normal", "values": {"electron_barrier_eV": 0.57, "hole_barrier_eV": 0.05, "work_of_separation_J_per_m2": 1.36, "shortest_distance_across_A": 2.46, "interface_dipole_eV": -0.19}, "standard_errors": {}, "definitions": {"electron_barrier_eV": "The substrate's conduction edge less the Fermi level.", "hole_barrier_eV": "The Fermi level less the substrate's valence edge.", "work_of_separation_J_per_m2": "The energy to part the interface into two relaxed slabs, with the film still strained.", "shortest_distance_across_A": "The shortest distance between an atom of the substrate and one of the film.", "interface_dipole_eV": "How far joining raises the film's levels against the substrate's, from where a common vacuum level puts them."}, "search": ["the learned potential PET-MAD, with D3's dispersion, relaxed 48 placings of 3 pairs of endings, and has a work of separation of 1.34 J/m² for this one", "GaSb ends, before relaxing and in one cell of its face, in GaSb, GaSb at 2.2 Å", "Pt₂Si₃ ends, before relaxing and in one cell of its face, in Pt, Si at 0.9 Å, Si at 2.4 Å"], "other_endings": ["in the same DFT with Pt₂Si₃ ending in Si, Pt at 0.9 Å, Si at 2.2 Å, which ranks 0.14 J/m² behind: electron barrier 0.62 eV, hole barrier −0.01 eV, dipole −0.11 eV and work of separation 1.09 J/m², with a bare work function of 4.46 eV for Pt₂Si₃ and Si–Ga nearest across (its joined cell's furthest atom, of Si, moved 0.98 Å; less sure, for a negative barrier)", "in the same DFT with Pt₂Si₃ ending in Si, Pt at 1.4 Å, Si at 2.2 Å, which ranks 0.35 J/m² behind: electron barrier 0.65 eV, hole barrier −0.03 eV, dipole −0.34 eV and work of separation 1.03 J/m², with a bare work function of 4.25 eV for Pt₂Si₃ and Si–Ga nearest across (its joined cell's furthest atom, of Ga, moved 0.91 Å; less sure, for a negative barrier)"], "bonding": "shortest distance across 2.46 Å (Pt–Ga, the film's atom first); contacts within 1.17 times their covalent radii and 0.7 Å of both atoms' shortest: Pt–Ga 6.1 per nm² at 2.46–2.66 Å, Pt–Sb 7.6 per nm² at 2.64–3.16 Å", "structure": {"cell_A": [[-8.64, 6.11, 0.0], [-4.32, -12.219, 0.0], [0.0, 0.0, 48.0]], "symbols": "Ga Sb Ga Sb Ga Sb Ga Sb Ga Sb Ga Sb Ga Sb Ga Sb Ga Sb Ga Sb Ga Sb Ga Sb Ga Sb Ga Sb Ga Sb Ga Sb Ga Sb Ga Sb Ga Sb Ga Sb Ga Sb Ga Sb Ga Sb Ga Sb Ga Sb Ga Sb Ga Sb Ga Sb Ga Sb Ga Sb Ga Sb Ga Sb Ga Sb Ga Sb Ga Sb Ga Sb Ga Sb Ga Sb Ga Sb Ga Sb Ga Sb Ga Sb Ga Sb Ga Sb Ga Sb Ga Sb Ga Sb Ga Sb Ga Sb Ga Sb Ga Sb Ga Sb Ga Sb Ga Sb Ga Sb Si Pt Si Si Pt Si Pt Si Si Pt Si Pt Si Si Pt Si Pt Si Si Pt Si Pt Si Si Pt Si Pt Si Si Pt Si Pt Si Si Pt Si Pt Si Si Pt Si Pt Si Si Pt Si Pt Si Si Pt Si Pt Si Si Pt Si Pt Si Si Pt Si Pt Si Si Pt Si Pt Si Si Pt Si Pt Si Si Pt Si Pt Si Si Pt Si Pt Si Si Pt Si Pt Si Si Pt Si Pt Si Si Pt Si Pt Si Si Pt", "substrate_atoms": 110, "positions_from_the_learned_potential_A": [[-4.33, -5.65, 7.75], [-6.49, -4.37, 6.97], [-6.48, -3.08, 9.31], [-4.32, -1.54, 9.43], [-8.64, -6.1, 11.58], [-6.48, -4.56, 11.54], [-6.48, -3.05, 13.72], [-8.64, -1.53, 13.72], [-8.64, -6.11, 15.88], [-6.48, -4.58, 15.88], [-6.48, -3.05, 18.04], [-8.64, -1.53, 18.04], [-8.64, -6.11, 20.2], [-6.48, -4.58, 20.2], [-6.48, -3.05, 22.36], [-8.64, -1.53, 22.36], [-8.67, -6.08, 24.48], [-6.46, -4.63, 24.45], [-6.42, -3.03, 26.5], [-8.6, -1.61, 26.71], [-8.48, -6.05, 28.77], [-6.36, -4.51, 28.69], [-4.33, 0.46, 7.75], [-6.49, 1.74, 6.97], [-6.48, 3.03, 9.31], [-8.64, -7.65, 9.43], [-8.64, 0.01, 11.58], [-6.48, 1.55, 11.54], [-6.48, 3.05, 13.72], [-8.64, 4.58, 13.72], [-8.64, 0.0, 15.88], [-6.48, 1.53, 15.88], [-6.48, 3.05, 18.04], [-8.64, 4.58, 18.04], [-8.64, 0.0, 20.2], [-6.48, 1.53, 20.2], [-6.48, 3.05, 22.36], [-8.64, 4.58, 22.36], [-8.61, -0.03, 24.55], [-6.52, 1.6, 24.61], [-6.6, 3.11, 26.86], [-8.75, 4.72, 27.04], [-8.88, -0.59, 29.16], [-5.93, 1.57, 28.98], [-8.65, 0.46, 7.75], [-2.17, -4.37, 6.97], [-2.16, -3.08, 9.31], [-8.64, 4.57, 9.43], [-4.32, -6.1, 11.58], [-2.16, -4.56, 11.54], [-2.16, -3.05, 13.72], [-4.32, -1.53, 13.72], [-4.32, -6.11, 15.88], [-2.16, -4.58, 15.88], [-2.16, -3.05, 18.04], [-4.32, -1.53, 18.04], [-4.32, -6.11, 20.2], [-2.16, -4.58, 20.2], [-2.16, -3.05, 22.36], [-4.32, -1.53, 22.36], [-4.26, -6.1, 24.49], [-2.1, -4.6, 24.47], [-2.09, -3.07, 26.59], [-4.24, -1.57, 26.53], [-4.29, -6.22, 28.79], [-2.09, -4.83, 28.54], [-4.33, -11.76, 7.75], [-6.49, -10.48, 6.97], [-6.48, -9.19, 9.31], [-4.32, -7.65, 9.43], [-4.32, 0.01, 11.58], [-6.48, -10.67, 11.54], [-6.48, -9.16, 13.72], [-8.64, -7.64, 13.72], [-4.32, 0.0, 15.88], [-2.16, 1.53, 15.88], [-6.48, -9.16, 18.04], [-8.64, -7.64, 18.04], [-4.32, 0.0, 20.2], [-2.16, 1.53, 20.2], [-6.48, -9.16, 22.36], [-8.64, -7.64, 22.36], [-4.36, 0.06, 24.48], [-2.17, 1.51, 24.52], [-6.51, -8.98, 26.5], [-8.74, -7.57, 26.64], [-3.88, -0.13, 28.67], [-6.72, -10.02, 28.91], [-8.65, -5.65, 7.75], [-10.81, -4.37, 6.97], [-10.8, -3.08, 9.31], [-8.64, -1.54, 9.43], [-4.32, -12.2, 11.58], [-10.8, -4.56, 11.54], [-10.8, -3.05, 13.72], [-4.32, -7.64, 13.72], [0.0, 0.0, 15.88], [-10.8, -4.58, 15.88], [-10.8, -3.05, 18.04], [-4.32, -7.64, 18.04], [0.0, 0.0, 20.2], [-10.8, -4.58, 20.2], [-10.8, -3.05, 22.36], [-4.32, -7.64, 22.36], [-0.03, -0.09, 24.65], [-10.85, -4.62, 24.53], [-10.77, -3.13, 26.71], [-4.27, -7.67, 26.6], [-1.18, -0.57, 29.62], [-11.08, -4.0, 29.32], [-9.68, -7.65, 41.03], [-8.9, -5.54, 40.23], [-11.14, -5.88, 39.29], [-8.88, -5.51, 37.74], [-11.12, -5.84, 36.89], [-10.11, -7.48, 35.32], [-11.86, -5.87, 34.19], [-9.58, -5.6, 33.3], [-11.83, -5.92, 31.76], [-9.61, -5.7, 30.91], [-0.61, -0.32, 41.03], [-4.15, -10.43, 40.23], [-2.07, 1.45, 39.29], [-4.13, -10.4, 37.74], [-6.37, -10.73, 36.89], [-1.01, -0.13, 35.36], [-2.74, 1.4, 34.15], [-4.82, -10.43, 33.2], [-2.75, 1.24, 31.71], [-4.8, -10.51, 30.77], [-10.55, -3.98, 41.03], [-9.76, -1.88, 40.23], [-3.36, -8.32, 39.29], [-9.75, -1.85, 37.74], [-3.35, -8.28, 36.89], [-10.95, -3.81, 35.32], [-4.08, -8.33, 34.14], [-10.43, -1.92, 33.29], [-3.98, -8.34, 31.62], [-10.29, -1.97, 30.89], [-7.52, -1.54, 41.03], [-6.74, 0.57, 40.23], [-8.98, 0.23, 39.29], [-6.72, 0.6, 37.74], [-8.96, 0.27, 36.89], [-7.94, -1.4, 35.33], [-9.68, 0.17, 34.24], [-7.43, 0.52, 33.33], [-9.66, 0.17, 31.79], [-7.44, 0.56, 30.95], [-4.5, 0.9, 41.03], [-8.04, -9.21, 40.23], [-5.95, 2.67, 39.29], [-8.02, -9.18, 37.74], [-5.94, 2.71, 36.89], [-4.83, 1.06, 35.39], [-6.58, 2.59, 34.21], [-4.33, 2.98, 33.24], [-6.51, 2.61, 31.76], [-4.3, 2.89, 30.82], [-5.79, -8.87, 41.03], [-5.01, -6.77, 40.23], [-7.25, -7.1, 39.29], [-4.99, -6.73, 37.74], [-7.24, -7.06, 36.89], [-6.21, -8.71, 35.31], [-7.97, -7.14, 34.18], [-5.71, -6.78, 33.33], [-7.83, -7.18, 31.65], [-5.54, -6.7, 30.94], [-2.77, -6.43, 41.03], [-1.99, -4.32, 40.23], [-4.23, -4.66, 39.29], [-1.97, -4.29, 37.74], [-4.21, -4.62, 36.89], [-3.19, -6.28, 35.34], [-4.94, -4.68, 34.23], [-2.63, -4.35, 33.45], [-4.74, -4.65, 31.82], [-2.54, -4.26, 31.06], [-8.39, 2.13, 41.03], [-7.6, 4.23, 40.23], [-1.2, -2.21, 39.29], [-7.59, 4.26, 37.74], [-1.19, -2.17, 36.89], [-8.73, 2.26, 35.38], [-1.84, -2.25, 34.26], [-8.18, 4.18, 33.46], [-1.72, -2.26, 31.86], [-8.16, 4.16, 31.08], [-6.66, -5.2, 41.03], [-5.88, -3.1, 40.23], [-8.11, -3.44, 39.29], [-5.86, -3.07, 37.74], [-8.1, -3.4, 36.89], [-7.09, -5.06, 35.32], [-8.81, -3.48, 34.15], [-6.54, -3.09, 33.37], [-8.68, -3.57, 31.65], [-6.4, -3.21, 30.99], [-3.63, -2.76, 41.03], [-2.85, -0.66, 40.23], [-5.09, -0.99, 39.29], [-2.83, -0.62, 37.74], [-5.08, -0.95, 36.89], [-4.03, -2.6, 35.35], [-5.8, -0.99, 34.21], [-3.52, -0.76, 33.39], [-5.79, -1.03, 31.7], [-3.48, -0.95, 31.0]], "relaxed_positions_A": [[-4.33, -5.65, 7.75], [-6.49, -4.37, 6.97], [-6.48, -3.08, 9.31], [-4.32, -1.54, 9.43], [-8.64, -6.1, 11.58], [-6.48, -4.56, 11.54], [-6.48, -3.05, 13.72], [-8.64, -1.53, 13.72], [-8.64, -6.11, 15.88], [-6.48, -4.58, 15.88], [-6.48, -3.05, 18.04], [-8.64, -1.53, 18.04], [-8.64, -6.11, 20.2], [-6.48, -4.58, 20.2], [-6.48, -3.05, 22.36], [-8.64, -1.53, 22.36], [-8.66, -6.06, 24.47], [-6.44, -4.64, 24.45], [-6.36, -3.08, 26.53], [-8.55, -1.64, 26.7], [-8.48, -6.08, 28.76], [-6.36, -4.56, 28.73], [-4.33, 0.46, 7.75], [-6.49, 1.74, 6.97], [-6.48, 3.03, 9.31], [-8.64, -7.65, 9.43], [-8.64, 0.01, 11.58], [-6.48, 1.55, 11.54], [-6.48, 3.05, 13.72], [-8.64, 4.58, 13.72], [-8.64, 0.0, 15.88], [-6.48, 1.53, 15.88], [-6.48, 3.05, 18.04], [-8.64, 4.58, 18.04], [-8.64, 0.0, 20.2], [-6.48, 1.53, 20.2], [-6.48, 3.05, 22.36], [-8.64, 4.58, 22.36], [-8.59, -0.04, 24.56], [-6.52, 1.6, 24.61], [-6.6, 3.13, 26.85], [-8.73, 4.76, 27.04], [-8.88, -0.53, 29.08], [-5.97, 1.59, 28.95], [-8.65, 0.46, 7.75], [-2.17, -4.37, 6.97], [-2.16, -3.08, 9.31], [-8.64, 4.57, 9.43], [-4.32, -6.1, 11.58], [-2.16, -4.56, 11.54], [-2.16, -3.05, 13.72], [-4.32, -1.53, 13.72], [-4.32, -6.11, 15.88], [-2.16, -4.58, 15.88], [-2.16, -3.05, 18.04], [-4.32, -1.53, 18.04], [-4.32, -6.11, 20.2], [-2.16, -4.58, 20.2], [-2.16, -3.05, 22.36], [-4.32, -1.53, 22.36], [-4.23, -6.09, 24.49], [-2.08, -4.59, 24.47], [-2.08, -3.01, 26.55], [-4.24, -1.54, 26.57], [-4.16, -6.18, 28.78], [-2.01, -4.73, 28.51], [-4.33, -11.76, 7.75], [-6.49, -10.48, 6.97], [-6.48, -9.19, 9.31], [-4.32, -7.65, 9.43], [-4.32, 0.01, 11.58], [-6.48, -10.67, 11.54], [-6.48, -9.16, 13.72], [-8.64, -7.64, 13.72], [-4.32, 0.0, 15.88], [-2.16, 1.53, 15.88], [-6.48, -9.16, 18.04], [-8.64, -7.64, 18.04], [-4.32, 0.0, 20.2], [-2.16, 1.53, 20.2], [-6.48, -9.16, 22.36], [-8.64, -7.64, 22.36], [-4.36, 0.05, 24.5], [-2.17, 1.52, 24.52], [-6.48, -8.94, 26.48], [-8.74, -7.57, 26.62], [-3.87, -0.04, 28.69], [-6.7, -9.97, 28.88], [-8.65, -5.65, 7.75], [-10.81, -4.37, 6.97], [-10.8, -3.08, 9.31], [-8.64, -1.54, 9.43], [-4.32, -12.2, 11.58], [-10.8, -4.56, 11.54], [-10.8, -3.05, 13.72], [-4.32, -7.64, 13.72], [0.0, 0.0, 15.88], [-10.8, -4.58, 15.88], [-10.8, -3.05, 18.04], [-4.32, -7.64, 18.04], [0.0, 0.0, 20.2], [-10.8, -4.58, 20.2], [-10.8, -3.05, 22.36], [-4.32, -7.64, 22.36], [-0.03, -0.06, 24.64], [-10.84, -4.62, 24.51], [-10.74, -3.15, 26.69], [-4.22, -7.66, 26.6], [-1.2, -0.57, 29.67], [-11.06, -4.01, 29.29], [-9.75, -7.7, 41.02], [-8.97, -5.59, 40.21], [-11.2, -5.93, 39.28], [-8.95, -5.56, 37.72], [-11.19, -5.89, 36.88], [-10.13, -7.5, 35.31], [-11.91, -5.89, 34.2], [-9.63, -5.62, 33.32], [-11.83, -5.9, 31.76], [-9.6, -5.74, 30.92], [-0.68, -0.37, 41.02], [-4.21, -10.48, 40.21], [-2.13, 1.4, 39.28], [-4.2, -10.45, 37.72], [-6.44, -10.78, 36.88], [-1.05, -0.17, 35.34], [-2.77, 1.37, 34.15], [-4.84, -10.44, 33.21], [-2.72, 1.26, 31.7], [-4.79, -10.51, 30.75], [-10.61, -4.03, 41.02], [-9.83, -1.93, 40.21], [-3.43, -8.37, 39.28], [-9.81, -1.9, 37.72], [-3.41, -8.33, 36.88], [-11.0, -3.83, 35.3], [-4.11, -8.33, 34.12], [-10.47, -1.92, 33.25], [-3.95, -8.36, 31.58], [-10.26, -1.96, 30.86], [-7.59, -1.59, 41.02], [-6.81, 0.52, 40.21], [-9.04, 0.18, 39.28], [-6.79, 0.55, 37.72], [-9.03, 0.22, 36.88], [-7.95, -1.43, 35.34], [-9.71, 0.15, 34.23], [-7.43, 0.49, 33.33], [-9.64, 0.17, 31.79], [-7.4, 0.52, 30.95], [-4.56, 0.86, 41.02], [-8.1, -9.26, 40.21], [-6.02, 2.62, 39.28], [-8.08, -9.23, 37.72], [-6.0, 2.66, 36.88], [-4.86, 1.04, 35.36], [-6.62, 2.58, 34.21], [-4.36, 2.96, 33.24], [-6.47, 2.58, 31.75], [-4.27, 2.91, 30.81], [-5.86, -8.92, 41.02], [-5.08, -6.81, 40.21], [-7.32, -7.15, 39.28], [-5.06, -6.78, 37.72], [-7.3, -7.11, 36.88], [-6.24, -8.73, 35.27], [-8.01, -7.16, 34.18], [-5.76, -6.78, 33.3], [-7.79, -7.19, 31.65], [-5.49, -6.69, 30.9], [-2.84, -6.48, 41.02], [-2.05, -4.37, 40.21], [-4.29, -4.71, 39.28], [-2.04, -4.34, 37.72], [-4.28, -4.67, 36.88], [-3.22, -6.3, 35.33], [-5.0, -4.68, 34.22], [-2.7, -4.38, 33.42], [-4.8, -4.6, 31.81], [-2.58, -4.31, 31.05], [-8.45, 2.08, 41.02], [-7.67, 4.18, 40.21], [-1.27, -2.26, 39.28], [-7.65, 4.21, 37.72], [-1.25, -2.22, 36.88], [-8.74, 2.23, 35.39], [-1.86, -2.3, 34.24], [-8.23, 4.16, 33.42], [-1.7, -2.32, 31.81], [-8.1, 4.16, 31.05], [-6.72, -5.25, 41.02], [-5.94, -3.15, 40.21], [-8.18, -3.49, 39.28], [-5.92, -3.12, 37.72], [-8.16, -3.45, 36.88], [-7.12, -5.07, 35.32], [-8.87, -3.49, 34.16], [-6.6, -3.1, 33.35], [-8.71, -3.61, 31.67], [-6.46, -3.16, 30.98], [-3.7, -2.81, 41.02], [-2.92, -0.7, 40.21], [-5.16, -1.04, 39.28], [-2.9, -0.67, 37.72], [-5.14, -1.0, 36.88], [-4.02, -2.63, 35.35], [-5.81, -1.04, 34.23], [-3.54, -0.79, 33.37], [-5.74, -1.04, 31.73], [-3.43, -0.94, 31.0]], "largest_force_eV_per_A": 0.024}, "notes_on_the_results": {"warnings": ["The joined cell has rearranged, moving an atom of Ga in GaSb by 1.6 Å, and another search could end elsewhere.", "In the joined cell, through much of the slab of Pt₂Si₃, some distances between neighbours have changed by about 0.4 Å beyond any strain, so it may no longer have the structure that is named."]}, "run_times": ["structure search with the learned potential PET-MAD and D3 (210 atoms): 739 s on 16 vCPUs (AMD EPYC).", "r²SCAN+rVV10 potentials and edges of a bulk crystal in our DFT code (2 atoms): 4 s on 16 vCPUs (AMD EPYC).", "HSE06 band edges of a bulk crystal in our DFT code (2 atoms): 8 s on 16 vCPUs (AMD EPYC).", "r²SCAN+rVV10 relaxation of a slab in our DFT code, 7 runs (100 to 210 atoms): 65 to 986 s each on 16 vCPUs (AMD EPYC).", "r²SCAN+rVV10 single point of a slab in our DFT code, 3 runs (210 atoms): 421 to 483 s each on 60 vCPUs (AMD EPYC, Intel Xeon).", "r²SCAN+rVV10 single point of a slab in our DFT code, 4 runs (100 to 110 atoms): 112 to 390 s each on 16 vCPUs (AMD EPYC)."]}